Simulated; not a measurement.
{"film": "amorphous In–Al–Zn oxide (In:Al:Zn = 3:1:2)", "defect": "one H in an oxygen vacancy", "series": "Single H atoms in oxygen vacancies in amorphous In–Al–Zn oxide (In:Al:Zn = 3:1:2), from site to site", "method": "Plane-wave PAW DFT in our DFT code, at the one k-point (¼, ¼, ¼) and at the film's own fixed lattice. r²SCAN found the structures, with the middle of a smooth cutoff at 330 eV in the searches and then at 540 eV. HSE06, DD-PBE0 and HISS are single points at those structures, at 510 eV. DD-PBE0 has 1/ε∞ = 0.274 of exact exchange, by the film's calculated ε∞, and HISS is a double range-separated hybrid. An even number of electrons was relaxed without spin, and then tested for a lower magnetic state in r²SCAN, but in the hybrids only at saddles with a narrow gap. \"HSE06, relaxed\" is no single point, but has each structure converged again in HSE06. At each charge DFT relaxed starting structures about the site, and for a full shell that stayed there a learned potential proposed more. The lowest form at the site was taken, which needn't be the lowest in the cell. Where hops were searched, it then settled, step by step, into any lower minimum that it reaches with its electrons kept, either over less than 0.2 eV or, if that minimum is no hop away, by a way no higher than its lowest hop. Values are for the settled form unless they say otherwise. Only forms with the H on metal were searched, and a hydroxyl beside trapped electrons may lie lower, as one did by 1.1 eV in r²SCAN in a cell of amorphous SnO₂. Further electrons count as the defect's if a metal within 4.2 Å of the H has a good share of them, so their trap may be a new bond beside it. Some starts at −1 moved metals, an O or the H by 1 to 3 Å to make room for one, and how fast such a form arises is unknown. The learned potential followed up only the first round of those starts, and only where that gave a new or lower form. A hop moves an O or H by over 1.5 Å to another site, or changes what an H is bonded to. It keeps any trapped electrons at every minimum and saddle on its way, and in r²SCAN has a barrier back of at least 0.15 eV. Its barrier is r²SCAN's highest saddle over the start, with no zero-point energy or correction for images. Where it has several, those within 0.1 eV of that one were tested too, and some lower ones, as where its prefactor is large. Its rate adds the waiting time over any of them that lengthens the wait by a quarter or more in some method. An untested one may still be the slowest. A rate is along that one way, and counts no time in any minimum but the start. A hop's end may fall further. A single hop may be undone, so these aren't the activation energies of diffusion. Climbing-image nudged elastic bands (NEBs) ran towards the likeliest neighbouring minima. A saddle was sought at each hump, and any that converged was relaxed down both sides, until saddles, or NEBs with no hump, joined the two ends, or a few rounds had run. The lowest hops found are given, with each sort of end in turn. Rates are from harmonic transition-state theory with quantum modes and no thermal expansion, times Skodje and Truhlar's tunnelling factor for a parabolic barrier. A prefactor is one saddle's rate divided by exp(−barrier/kT), so it includes the zero-point energy, which the barrier leaves out. Every method's rate has r²SCAN's prefactor, in which any other mode within 15 cm⁻¹ of zero counts as 15. The modes are the whole cell's, at the lower cutoff. Structures and charges are r²SCAN's. A metal counts as bonded to O and to H within 2.65 and 2.45 Å for In, 2.35 and 2.2 Å for Al and 2.5 and 2.25 Å for Zn. A bond to O is broken or made if it passes that by 0.15 Å on both sides. Coordinates are in Å from the O, the vacant site, the H or the middle of two H.", "film's_making": "The film is modelled by 6 cubic and periodic cells of 154 atoms, with no surface and no hydrogen of their own. They're fully oxidised (In at +3, Al at +3, Zn at +2), so no cation dopes them, and they have no carriers. A learned potential cooled each from a melt, at 30 K/ps from 1,900 to 700 K, at no pressure. Its cations began mixed at random, and cells so small can't show whether they would separate. r²SCAN relaxed the cells to zero pressure, though a cube keeps a shear stress, mostly of 1 to 2 GPa, and aged them: it put a vacancy (neutral, and +2) or a proton at each O, or a hydride beside each metal atom, relaxed, undid that and relaxed again, and kept forms that were over 0.04 eV lower with no O–O or metal–metal bond. A wider search can still find lower ones. A sputtered or ALD film isn't made so, and its structure may differ.", "known_errors": "A random sample of defects was repeated, across some tens of amorphous oxides of In or Sn with various other cations. At the same structures, 55 r²SCAN barriers differed in VASP by 0.04 eV (root mean square; 5% of their mean). Against the RPA at the same structures, 227 barriers differed by 14% of their mean in r²SCAN, 8% in HSE06, 7% in DD-PBE0 and 18% in HISS (root mean squares). On average r²SCAN's were 7% lower, and HISS's 7% higher. The following tests are of the same methods in amorphous In–Ga–Zn oxides, and not in this film. At 34 sites r²SCAN's search was repeated with twice the effort and another seed. Of their 50 lowest barriers, 37 stayed within 0.05 eV. The rest moved by a median of 24%, and three several-fold, mostly as the defect began in another form. At the full cutoff and with opposite finite differences, 12 hops' r²SCAN prefactors moved by 0.08 of a decade (root mean square; 20%), but the harmonic approximation itself wasn't tested. Converged again in cells eight times as large, in r²SCAN at the lower cutoff, 61 barriers moved by 0.10 eV (root mean square; 12% of their mean), and most where the defect rearranges the film widely. Nine more had saddles whose filled level lay over r²SCAN's conduction edge or within 0.3 eV of it, and at least four of those ionised. Even with their electrons kept at the defect, the nine fell by 25% on average (17% in HSE06 at those structures), and two by over 75%.", "lab_check": "Nothing that this method gives for defects in this film has been checked against measurements. Against six measured amorphous oxides with Sn or Mg, HSE06's gaps were on average 31% too narrow, and HISS's and DD-PBE0's 12 and 15% off (root mean squares). What follows is of the same method in oxides of In, Ga and Zn alone. We found no measured barrier or rate that is known to be this defect's, so these values are unchecked. Models of films' anneals and transistors' drift that were built on like calculations have missed their tests against measurements.", "cell": {"atoms": "In33 Al11 Zn22 O88", "side_Å": 12.57, "film's_density_g/cm³": 5.88}, "site": "cell 3, site 85 (Al2), an O that was chosen at random, apart from its cell's others", "charges": [{"charge": "+1", "start": {"vacant_O_site_in_the_perfect_film": {"its_metals_(and_how_many_O_each_has)": "Al at 1.72 Å (4 O), Al at 1.72 Å (4 O)", "Bader_charge_e": -1.69, "electron's_potential_energy_over_the_mean_at_O_eV": 1.26}, "hydrogen_is": "H on metal", "hydrogen": [{"nearest_O_Å": 2.634, "its_metals": "Al at 1.72 Å (3 O), Al at 1.73 Å (3 O)", "Bader_charge_e": -0.81}]}, "search": "36 relaxations at neighbouring places, 31 NEBs and 37 saddles", "ionising": "It can give electrons to the conduction band, as it becomes a hydroxyl. In r²SCAN the lowest such way found has its top 1.85 eV over the start. That is only an upper bound, and has no rate, since the band lies well over its true edge at this k-point.", "hops": [{"hop": "H moves among the metals", "saddles_on_the_way": 2, "H_moves_Å": [2.42], "film's_change": {"furthest_move": "O by 1.98 Å", "move_over_0.5_Å": "2 O, 3 Al and 2 In", "bonds_broken": "1 In–O, 1 Al–O and 1 Zn–O", "bonds_made": "1 In–O and 3 Al–O"}, "saddle": {"its_unstable_mode_moves_most": "O", "hydrogen": [{"nearest_O_Å": 2.494, "its_metals": "Zn at 1.69 Å (3 O), Al at 1.87 Å (3 O), In at 2.17 Å (4 O)", "Bader_charge_e": -0.58}], "moving_O's_metals": "Al at 1.81 Å (4 O), Al at 1.89 Å (5 O), In at 2.11 Å (5 O)", "atoms_within_3.5_Å_of_the_moving_O_xyz": "O 0.00 0.00 0.00; Al 0.53 1.72 -0.19; Al -1.18 -0.03 -1.47; In 0.04 -1.68 1.29; O -0.77 1.88 -1.37; O -0.34 -1.61 -1.92; Al 2.46 -0.44 -0.48; O 2.16 1.25 -0.67; O 2.28 -1.31 1.03; O -1.89 -1.18 1.91; O 0.27 0.37 2.97; O -2.87 -0.15 -0.87; O 0.57 2.88 1.08; In -1.81 0.69 2.81", "imaginary_wavenumber_cm⁻¹": 131}, "end": {"hydrogen_is": "H on metal", "hydrogen": [{"nearest_O_Å": 2.497, "its_metals": "Zn at 1.70 Å (5 O), In at 1.87 Å (4 O)", "Bader_charge_e": -0.42}]}, "end_over_the_start_eV": {"r²SCAN": 0.41, "HSE06": 0.44, "DD-PBE0": 0.47, "HISS": 0.58, "HSE06, relaxed": 0.43}, "barrier_eV": {"r²SCAN": 1.05, "HSE06": 1.06, "DD-PBE0": 1.09, "HISS": 1.2, "HSE06, relaxed": 1.07}, "barrier's_range_across_methods": {"eV": 0.14, "percent_of_their_mean": 13}, "zero-point_change_eV": -0.03, "rates": {"100 °C": {"prefactor_THz": 21.0, "log10_of_the_rate_per_second": {"r²SCAN": -0.9, "HSE06": -1.0, "DD-PBE0": -1.4, "HISS": -2.8, "HSE06, relaxed": -1.2}, "range_in_decades": 2.0, "H's_rate_over_D's": 1.1}, "250 °C": {"prefactor_THz": 18.0, "log10_of_the_rate_per_second": {"r²SCAN": 3.1, "HSE06": 3.0, "DD-PBE0": 2.8, "HISS": 1.7, "HSE06, relaxed": 2.9}, "range_in_decades": 1.4, "H's_rate_over_D's": 1.1}, "400 °C": {"prefactor_THz": 17.0, "log10_of_the_rate_per_second": {"r²SCAN": 5.4, "HSE06": 5.3, "DD-PBE0": 5.1, "HISS": 4.3, "HSE06, relaxed": 5.2}, "range_in_decades": 1.1, "H's_rate_over_D's": 1.1}}}, {"hop": "from H on metal to a hydroxyl", "saddles_on_the_way": 1, "H_moves_Å": [1.58], "film's_change": {"furthest_move": "O by 0.26 Å"}, "saddle": {"its_unstable_mode_moves_most": "H", "hydrogen": [{"nearest_O_Å": 1.325, "next_O_Å": 2.65, "between_those_O_Å": 3.18, "nearest_O's_metals": "In at 2.12 Å (5 O), In at 2.18 Å (6 O), In at 2.58 Å (6 O)", "its_metals": "Al at 2.08 Å (3 O), Al at 2.09 Å (3 O)", "Bader_charge_e": -0.58}], "atoms_within_3.5_Å_of_the_moving_H_xyz": "H 0.00 0.00 0.00; O -0.63 0.18 1.15; Al -0.54 -0.65 -1.90; Al 2.02 0.05 -0.53; O -1.45 -1.94 -1.08; In 1.01 0.87 2.31; O 2.31 1.44 0.61; In -1.99 -1.50 1.46; O 2.69 -1.25 0.45; O -0.24 -2.72 1.30; O -1.57 0.56 -2.59; Al -0.43 -3.20 -0.39; In -2.68 1.71 0.88; O -1.20 3.08 0.57; O 2.74 0.32 -2.07", "imaginary_wavenumber_cm⁻¹": 1411}, "end": {"hydrogen_is": "a hydroxyl", "hydrogen": [{"nearest_O_Å": 1.002, "next_O_Å": 2.75, "between_those_O_Å": 3.31, "nearest_O's_metals": "In at 2.15 Å (5 O), In at 2.24 Å (5 O), In at 2.63 Å (6 O)", "Bader_charge_e": 0.47}], "trapped_electrons": {"of_the_highest_filled_level": "Al with 3 O has 18% (and gains 0.61 e), Al with 3 O has 18% (and gains 0.62 e)", "closest_of_those_metals": "Al–Al at 2.97 Å, against 3.17 in the perfect film"}}, "end_over_the_start_eV": {"r²SCAN": 1.04, "HSE06": 0.93, "DD-PBE0": 0.96, "HISS": 1.17, "HSE06, relaxed": 0.9}, "barrier_eV": {"r²SCAN": 1.38, "HSE06": 1.36, "DD-PBE0": 1.39, "HISS": 1.62, "HSE06, relaxed": 1.35}, "barrier's_range_across_methods": {"eV": 0.27, "percent_of_their_mean": 19}, "zero-point_change_eV": -0.1, "rates": {"100 °C": {"prefactor_THz": 680.0, "log10_of_the_rate_per_second": {"r²SCAN": -3.8, "HSE06": -3.5, "DD-PBE0": -4.0, "HISS": -7.0, "HSE06, relaxed": -3.4}, "range_in_decades": 3.7, "H's_rate_over_D's": 4.5}, "250 °C": {"prefactor_THz": 170.0, "log10_of_the_rate_per_second": {"r²SCAN": 1.0, "HSE06": 1.2, "DD-PBE0": 0.8, "HISS": -1.4, "HSE06, relaxed": 1.2}, "range_in_decades": 2.6, "H's_rate_over_D's": 2.5}, "400 °C": {"prefactor_THz": 96.0, "log10_of_the_rate_per_second": {"r²SCAN": 3.7, "HSE06": 3.8, "DD-PBE0": 3.6, "HISS": 1.9, "HSE06, relaxed": 3.9}, "range_in_decades": 2.0, "H's_rate_over_D's": 2.0}}}, {"hop": "from H on metal to a hydroxyl", "saddles_on_the_way": 1, "H_moves_Å": [1.97], "film's_change": {"furthest_move": "O by 0.98 Å", "move_over_0.5_Å": "3 O", "bonds_broken": "1 In–O and 1 Zn–O", "bonds_made": "3 Zn–O"}, "saddle": {"its_unstable_mode_moves_most": "H", "hydrogen": [{"nearest_O_Å": 1.339, "next_O_Å": 2.69, "between_those_O_Å": 3.16, "nearest_O's_metals": "Al at 1.79 Å (4 O), In at 2.13 Å (5 O)", "its_metals": "Al at 2.12 Å (3 O)", "Bader_charge_e": -0.51}], "atoms_within_3.5_Å_of_the_moving_H_xyz": "H 0.00 0.00 0.00; O -0.68 1.04 0.50; Al -0.44 -1.52 -1.41; Al 2.11 -0.79 -0.06; Al -0.45 2.55 -0.45; O -1.48 -0.37 -2.22; O 2.41 0.53 1.12; O -0.68 -1.14 2.59; In 1.08 -0.07 2.78; In -2.61 0.68 1.32; O -1.30 -2.84 -0.57; O 0.25 2.45 -2.05; Zn -0.51 1.01 -3.16; O 2.94 -0.51 -1.55; O 0.55 -2.12 -2.71", "imaginary_wavenumber_cm⁻¹": 1451}, "end": {"hydrogen_is": "a hydroxyl", "hydrogen": [{"nearest_O_Å": 0.987, "next_O_Å": 2.69, "between_those_O_Å": 3.04, "nearest_O's_metals": "Al at 1.81 Å (4 O), In at 2.16 Å (5 O)", "Bader_charge_e": 0.55}], "trapped_electrons": {"of_the_highest_filled_level": "Al with 3 O has 21% (and gains 0.66 e), Al with 3 O has 20% (and gains 0.64 e)", "closest_of_those_metals": "Al–Al at 2.90 Å, against 3.17 in the perfect film"}}, "end_over_the_start_eV": {"r²SCAN": 1.55, "HSE06": 1.42, "DD-PBE0": 1.45, "HISS": 1.65, "HSE06, relaxed": 1.42}, "barrier_eV": {"r²SCAN": 2.02, "HSE06": 2.02, "DD-PBE0": 2.05, "HISS": 2.3, "HSE06, relaxed": 2.03}, "barrier's_range_across_methods": {"eV": 0.28, "percent_of_their_mean": 13}, "zero-point_change_eV": -0.11, "rates": {"100 °C": {"prefactor_THz": 840.0, "log10_of_the_rate_per_second": {"r²SCAN": -12.4, "HSE06": -12.3, "DD-PBE0": -12.8, "HISS": -16.1, "HSE06, relaxed": -12.5}, "range_in_decades": 3.8, "H's_rate_over_D's": 6.1}, "250 °C": {"prefactor_THz": 150.0, "log10_of_the_rate_per_second": {"r²SCAN": -5.3, "HSE06": -5.3, "DD-PBE0": -5.6, "HISS": -8.0, "HSE06, relaxed": -5.4}, "range_in_decades": 2.7, "H's_rate_over_D's": 2.7}, "400 °C": {"prefactor_THz": 81.0, "log10_of_the_rate_per_second": {"r²SCAN": -1.2, "HSE06": -1.2, "DD-PBE0": -1.5, "HISS": -3.3, "HSE06, relaxed": -1.3}, "range_in_decades": 2.1, "H's_rate_over_D's": 2.1}}}]}], "note_on_the_runs": "A run of rough relaxations has up to four, with the time of all and the steps of the longest.", "run_times": ["rough r²SCAN relaxations of a search, in our DFT code, 9 runs (154 atoms): 332 to 2,406 s each on 4 vCPUs (AMD EPYC, Intel Xeon).", "rough r²SCAN bands, with their saddles and descents, in our DFT code, 31 runs (154 atoms): 342 to 3,779 s each on 4 vCPUs (AMD EPYC, Intel Xeon).", "r²SCAN saddle search and single point, in our DFT code, 4 runs (154 atoms): 367 to 702 s each on 8 vCPUs (AMD EPYC, Intel Xeon).", "single points in HSE06, DD-PBE0, HISS, with the search for lower states, in our DFT code, 6 runs (154 atoms): 36 to 89 s each on one H100.", "HSE06 saddle search and single point, in our DFT code, 3 runs (154 atoms): 26 to 37 s each on one H100.", "r²SCAN relaxation and single point, in our DFT code, 3 runs (154 atoms): 191 to 552 s each on 8 vCPUs (AMD EPYC, Intel Xeon).", "HSE06 relaxation and single point, in our DFT code, 3 runs (154 atoms): 24 to 28 s each on one H100.", "the whole cell's rough r²SCAN force constants, by finite differences, in our DFT code, 4 runs (154 atoms): 153 to 247 s each on one H100."]}